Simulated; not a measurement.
{"material": "P2₁3 PtAl(100) on P4₂/mnm RuIn₃(001)", "family": "metals on semiconductors and insulators", "design": {"substrate": "RuIn3", "film": "PtAl", "fit": 1}, "method": "One abrupt interface between two stoichiometric slabs in vacuum, at 0 K, with the film strained to the substrate. Indices are on the axes of each space group's standard setting. Each crystal was relaxed beforehand in r²SCAN+rVV10 in VASP. The learned potential PET-MAD ranked its faces and endings, and with D3 chose the arrangement, and but for magnetic metals and some other magnets set the film's thinning and inner displacements and each slab's far face, which DFT holds as they are. r²SCAN+rVV10 in our DFT code (PAW, 480 eV, dipole correction) relaxed up to 6 Å on each side of the interface, and the same atoms of each slab alone, for up to three pairs of endings. The values are those of the pair with the highest work of separation less the cost of its two cuts, which is the potential's less what the bare slabs gain in DFT. Band edges are those of the unstrained bulk crystals in HSE06, plus any spin–orbit shift from r²SCAN in VASP, lined up by the atoms' potentials in each slab's middle, and followed to the interface along any field there.", "check_against_measurements": {"summary": "The barriers were compared with published measurements on 249 pairs, whatever face was measured and with a pair's two barriers related by its measured gap, and were 0.45 eV off for electrons and 0.53 for holes (root mean square), with the largest misses on wide gaps. Their differences between two substrates under one metal beat predicting none, though for electrons only narrowly without the gaps of over 5 eV, but those between two metals on one substrate didn't: they were 0.44 eV off against 0.38, though 70% of those measured at 0.2 eV or more had the right sign. The works were compared with those of 62 pairs, mostly from liquid drops on ceramics or glass and then raised by 28% (the median by which the solid metals' calculated surface energies exceed their liquids' measured surface tensions), and were 0.76 J/m² too high on average, most of all on nitrides, SiC and diamond, and their differences were worse than predicting none (1.04 against 0.54 J/m²). The dipole is unchecked. Where two metals' barriers were calculated to differ by 0.65 eV or more, the measured difference was typically a third of that, so a ranking of metals is the calculation's, and may not hold in real contacts. The 25 electron barriers that were calculated at 0.6 eV or less, with 1.5 eV or more for holes, were 0.5 eV too low on average. About a fifth of the library was added after this comparison: most of its magnets, ordered alloys and semimetals, every crystal of over 24 atoms, and those with Pr, Nd or a noble gas. Eleven electron barriers with those metals, seven of them Cr's, were then 0.77 eV off, or 0.43 without Cr on BN, which was 2.2 eV too low. Three more were stopped unfinished.", "properties": {"electron barrier": {"bar": "missed, with an error in a change of substrate of 0.63 eV, against a bar of 0.40 and 1.31 for predicting no change", "least_change_taken_as_resolved": "0.65 eV"}, "hole barrier": {"bar": "missed, with an error in a change of substrate of 0.80 eV, against a bar of 0.40 and 1.71 for predicting no change", "least_change_taken_as_resolved": "0.8 eV"}}, "failed": {"a barrier's change between two metals on one substrate": "an error of 0.44 eV, against a bar of 0.40 and 0.38 for predicting no change", "work of separation": "an error in a change of 1.04 J/m², against a bar of 0.45 and 0.54 for predicting no change"}}, "known_limit": "Against measurements of liquid metals on crystals with a gap, this method's works of separation did worse than predicting no change. They are those of ideal, clean faces, and can be many times the measured ones, above all on diamond, SiC and nitrides.", "warnings": ["Nothing tests how far the two crystals would react in time, or whether this interface could be grown. Other faces, endings or oxygen contents can give very different values."], "caution": "Some of these results are doubtful; see the notes after them.", "substrate": {"formula": "RuIn3", "space_group": "P4_2/mnm", "lattice_lengths_A": [7.008, 7.008, 7.279], "face": "(001)", "cells_in_the_ending": 1, "outer_planes_before_relaxing": "In₂, Ru₂In₂ at 1.9 Å (the cut goes through a plane of In₄, and leaves it partly filled, with In₂)", "on_the_relaxed_bare_face": "each element's outermost atom lies at a depth of 0.0 Å for In and 1.5 Å for Ru", "hse06_gap_eV": 0.56, "r2scan_rvv10_gap_without_spin_orbit_coupling_eV": 0.38, "spin_orbit_coupling_included": true, "bare_ionisation_energy_eV": 4.29, "bare_electron_affinity_eV": 3.73}, "film": {"formula": "PtAl", "space_group": "P2_13", "lattice_lengths_A": [4.869, 4.869, 4.869], "face": "(100)", "cells_in_the_ending": 1, "outer_planes_before_relaxing": "PtAl, PtAl at 0.9 Å, PtAl at 2.4 Å", "on_the_relaxed_bare_face": "each element's outermost atom lies at a depth of 0.0 Å for Al and 0.0 Å for Pt", "note": "The lattice lengths are the unstrained crystal's, and the bare levels the strained film's.", "bare_work_function_eV": 4.58}, "fit": "2 cells of PtAl(100) on 1 of RuIn₃(001), with [01-1] along [100], in 49.1 Å² and 96 atoms; the film is strained by +1.8% and +1.8% in the plane and −1.4% along its normal", "values": {"electron_barrier_eV": 0.46, "hole_barrier_eV": 0.1, "work_of_separation_J_per_m2": 2.0, "shortest_distance_across_A": 2.61, "interface_dipole_eV": 0.39}, "standard_errors": {"electron_barrier_eV": 0.2, "hole_barrier_eV": 0.2, "interface_dipole_eV": 0.2}, "definitions": {"electron_barrier_eV": "The substrate's conduction edge less the Fermi level.", "hole_barrier_eV": "The Fermi level less the substrate's valence edge.", "work_of_separation_J_per_m2": "The energy to part the interface into two relaxed slabs, with the film still strained.", "shortest_distance_across_A": "The shortest distance between an atom of the substrate and one of the film.", "interface_dipole_eV": "How far joining raises the film's levels against the substrate's, from where a common vacuum level puts them.", "standard_errors": "Rough allowances for tied endings, a field in a slab, charge in r²SCAN's bands or a semimetal's gap on the k-mesh. They aren't statistical, and leave out the method's own error."}, "search": ["the learned potential PET-MAD, with D3's dispersion, relaxed 80 placings of 2 pairs of endings, and has a work of separation of 2.33 J/m² for this one", "RuIn₃ ends, before relaxing and in one cell of its face, in In₂, Ru₂In₂ at 1.9 Å (the cut goes through a plane of In₄, and leaves it partly filled, with In₂)", "PtAl ends, before relaxing and in one cell of its face, in PtAl, PtAl at 0.9 Å, PtAl at 2.4 Å", "PtAl is chiral, and the search may have laid it in either hand"], "other_endings": ["in the same DFT with RuIn₃ ending in another arrangement of the same planes, which ranks 0.22 J/m² behind: electron barrier 0.16 eV, hole barrier 0.40 eV, dipole +0.53 eV and work of separation 1.95 J/m², with a bare ionisation energy of 4.45 eV for RuIn₃ and Pt–In nearest across (its joined cell's furthest atom, of In, moved 1.75 Å; less sure, for a field in a slab, states deep in a bare slab's gap and a rearranged joined cell)"], "bonding": "shortest distance across 2.61 Å (Al–Ru, the film's atom first); contacts within 1.17 times their covalent radii and 0.7 Å of both atoms' shortest: Al–Ru 4.1 per nm² at 2.61–2.64 Å, Pt–In 12.2 per nm² at 2.64–3.18 Å, Al–In 6.1 per nm² at 2.73–3.05 Å, Pt–Ru 4.1 per nm² at 2.97–2.99 Å", "structure": {"cell_A": [[7.008, 0.0, 0.0], [0.0, 7.008, 0.0], [0.0, 0.0, 50.4]], "symbols": "In In Ru Ru In In In In In In Ru Ru In In In In In In Ru Ru In In In In In In Ru Ru In In In In In In Ru Ru In In In In In In Ru Ru In In In In In In Ru Ru In In In In Pt Al Al Pt Pt Al Al Pt Pt Al Al Pt Pt Al Al Pt Pt Al Al Pt Pt Al Al Pt Pt Al Al Pt Pt Al Al Pt Pt Al Al Pt Pt Al Al Pt", "substrate_atoms": 56, "positions_from_the_learned_potential_A": [[4.77, 3.87, 7.22], [6.02, 1.07, 7.06], [5.84, 5.87, 8.6], [1.04, 1.08, 8.77], [0.53, 3.64, 8.37], [3.39, 6.98, 8.36], [1.09, 5.91, 10.3], [5.87, 1.13, 10.3], [4.59, 4.58, 10.5], [2.46, 2.39, 10.49], [4.6, 2.41, 12.24], [2.41, 4.6, 12.24], [0.01, 3.51, 12.18], [3.51, 7.0, 12.19], [2.42, 2.42, 13.92], [4.59, 4.59, 13.92], [5.92, 1.09, 14.12], [1.09, 5.92, 14.12], [5.92, 5.92, 15.84], [1.09, 1.09, 15.84], [0.0, 3.5, 15.84], [3.5, 0.0, 15.84], [1.09, 5.92, 17.56], [5.92, 1.09, 17.56], [4.59, 4.59, 17.76], [2.42, 2.42, 17.76], [4.6, 2.41, 19.48], [2.41, 4.6, 19.48], [0.0, 3.5, 19.48], [3.5, 0.0, 19.48], [2.42, 2.42, 21.2], [4.59, 4.59, 21.2], [5.92, 1.09, 21.4], [1.09, 5.92, 21.4], [5.92, 5.92, 23.12], [1.09, 1.09, 23.12], [0.0, 3.5, 23.12], [3.5, 0.0, 23.12], [1.09, 5.92, 24.84], [5.92, 1.09, 24.84], [4.59, 4.59, 25.04], [2.42, 2.42, 25.04], [4.62, 2.4, 26.72], [2.41, 4.6, 26.71], [7.0, 3.55, 26.8], [3.5, 6.99, 26.79], [2.36, 2.34, 28.35], [4.62, 4.6, 28.46], [5.98, 1.01, 28.52], [1.18, 5.85, 28.78], [5.9, 5.92, 30.37], [1.17, 1.15, 30.4], [0.37, 3.79, 31.0], [3.27, 6.56, 30.99], [5.72, 1.33, 31.42], [3.34, 3.38, 30.88], [3.65, 6.89, 43.3], [5.98, 0.98, 43.34], [5.4, 5.17, 42.67], [4.3, 2.79, 42.58], [3.21, 5.16, 40.98], [4.3, 0.62, 41.03], [1.45, 6.92, 40.18], [6.02, 5.83, 40.16], [3.6, 6.93, 38.66], [6.02, 0.99, 38.65], [5.35, 5.17, 37.77], [4.27, 2.74, 37.76], [3.17, 5.17, 36.28], [4.25, 0.59, 36.26], [1.43, 6.91, 35.3], [6.02, 5.83, 35.35], [3.56, 6.86, 33.85], [6.05, 0.98, 34.07], [5.32, 5.14, 32.83], [4.28, 2.64, 33.22], [0.15, 3.39, 43.3], [2.47, 4.48, 43.34], [1.9, 1.67, 42.67], [0.8, 6.3, 42.58], [6.72, 1.65, 40.98], [0.8, 4.12, 41.03], [4.95, 3.42, 40.18], [2.52, 2.32, 40.16], [0.1, 3.43, 38.66], [2.51, 4.49, 38.65], [1.86, 1.65, 37.78], [0.77, 6.24, 37.75], [6.73, 1.7, 36.33], [0.79, 4.1, 36.26], [4.97, 3.48, 35.43], [2.46, 2.32, 35.35], [0.11, 3.43, 33.85], [2.48, 4.52, 33.81], [1.81, 1.64, 32.86], [0.7, 6.33, 32.8]], "relaxed_positions_A": [[4.77, 3.87, 7.22], [6.02, 1.07, 7.06], [5.84, 5.87, 8.6], [1.04, 1.08, 8.77], [0.53, 3.64, 8.37], [3.39, 6.98, 8.36], [1.09, 5.91, 10.3], [5.87, 1.13, 10.3], [4.59, 4.58, 10.5], [2.46, 2.39, 10.49], [4.6, 2.41, 12.24], [2.41, 4.6, 12.24], [0.01, 3.51, 12.18], [3.51, 7.0, 12.19], [2.42, 2.42, 13.92], [4.59, 4.59, 13.92], [5.92, 1.09, 14.12], [1.09, 5.92, 14.12], [5.92, 5.92, 15.84], [1.09, 1.09, 15.84], [0.0, 3.5, 15.84], [3.5, 0.0, 15.84], [1.09, 5.92, 17.56], [5.92, 1.09, 17.56], [4.59, 4.59, 17.76], [2.42, 2.42, 17.76], [4.6, 2.41, 19.48], [2.41, 4.6, 19.48], [0.0, 3.5, 19.48], [3.5, 0.0, 19.48], [2.42, 2.42, 21.2], [4.59, 4.59, 21.2], [5.92, 1.09, 21.4], [1.09, 5.92, 21.4], [5.92, 5.92, 23.12], [1.09, 1.09, 23.12], [0.0, 3.5, 23.12], [3.5, 0.0, 23.12], [1.09, 5.92, 24.84], [5.92, 1.09, 24.84], [4.59, 4.59, 25.04], [2.42, 2.42, 25.04], [4.61, 2.4, 26.76], [2.43, 4.58, 26.73], [6.99, 3.59, 26.8], [3.51, 6.98, 26.79], [2.33, 2.28, 28.33], [4.64, 4.6, 28.54], [6.03, 1.02, 28.5], [1.22, 5.82, 28.8], [6.0, 6.01, 30.43], [1.1, 1.08, 30.45], [0.3, 3.76, 30.96], [3.31, 6.54, 30.96], [5.62, 1.45, 31.35], [3.22, 3.28, 30.87], [3.66, 6.9, 43.3], [5.98, 0.98, 43.35], [5.41, 5.18, 42.67], [4.31, 2.8, 42.58], [3.22, 5.16, 40.98], [4.31, 0.62, 41.04], [1.45, 6.93, 40.18], [6.03, 5.83, 40.16], [3.6, 6.94, 38.66], [6.02, 1.0, 38.66], [5.35, 5.18, 37.78], [4.27, 2.75, 37.78], [3.16, 5.18, 36.28], [4.25, 0.59, 36.24], [1.43, 6.9, 35.32], [6.02, 5.84, 35.37], [3.57, 6.85, 33.87], [6.07, 0.97, 34.0], [5.33, 5.14, 32.83], [4.24, 2.66, 33.24], [0.16, 3.39, 43.3], [2.48, 4.49, 43.35], [1.9, 1.67, 42.67], [0.8, 6.3, 42.58], [6.72, 1.66, 40.98], [0.8, 4.13, 41.04], [4.96, 3.42, 40.18], [2.52, 2.33, 40.16], [0.1, 3.43, 38.66], [2.52, 4.5, 38.66], [1.86, 1.65, 37.79], [0.76, 6.26, 37.78], [6.72, 1.7, 36.31], [0.78, 4.1, 36.25], [4.96, 3.48, 35.45], [2.45, 2.32, 35.38], [0.08, 3.43, 33.87], [2.47, 4.53, 33.79], [1.79, 1.62, 32.91], [0.75, 6.3, 32.81]], "largest_force_eV_per_A": 0.075}, "notes_on_the_results": {"warnings": ["Alone, the slab of RuIn₃ has states deep in its gap, as a face that isn't fully reconstructed does. Its bare levels, the dipole and the work may therefore be far from a real surface's, and so may the line-up where the crystals hardly bond.", "The Fermi level has reached r²SCAN's own valence band, whose carriers hold it back, so the barriers are less sure. The edges are read just behind the relaxed atoms.", "The joined cell has rearranged, moving an atom of In in RuIn₃ by 1.9 Å, and another search could end elsewhere."]}, "run_times": ["structure search with the learned potential PET-MAD and D3 (96 atoms): 323 s on 16 vCPUs (AMD EPYC).", "r²SCAN+rVV10 potentials and edges of a bulk crystal in our DFT code (16 atoms): 7 s on 16 vCPUs (AMD EPYC).", "HSE06 band edges of a bulk crystal in our DFT code (16 atoms): 5 s on 60 vCPUs (AMD EPYC).", "r²SCAN+rVV10 relaxation of a slab in our DFT code, 5 runs (40 to 96 atoms): 33 to 404 s each on 16 vCPUs (AMD EPYC, Intel Xeon).", "r²SCAN+rVV10 single point of a slab in our DFT code, 2 runs (96 atoms): 197 to 231 s each on 60 vCPUs (Intel Xeon).", "r²SCAN+rVV10 single point of a slab in our DFT code, 3 runs (40 to 56 atoms): 30 to 212 s each on 16 vCPUs (AMD EPYC)."]}